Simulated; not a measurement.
{"formula": "Pb4AtBr7", "space_group": "P3m1", "property": "Bader charges", "method": {"name": "r²SCAN+rVV10, with Bader's analysis of the density", "program": "our DFT code", "known_error": "In our tests on over 100 crystals, our DFT code's and VASP's mean charges of an element differed by 0.01 e in the median, and by about 0.3 e at most, in perchlorates, where our DFT code's match a calculation with all the electrons."}, "notes": ["Sites are numbered by element in the order of the structure's list, and are given only where an element's atoms differ by 0.05 e or more.", "A Bader charge is not an oxidation state: in a salt it's usually smaller, and in an alloy it also counts how the atoms share the space.", "Our own script averages the atoms' charges, and gives any maximum of the density on a bond between two like atoms of a non-metal or metalloid to those atoms.", "The values leave out spin–orbit coupling.", "The remaining notes are on the crystal's structure and ground state.", "Nearly all the compounds of At from which the hull is built are copies of like elements' compounds, so a missing competing phase is likelier than usual.", "Spin–orbit coupling, left out unless a result names it, is strong in At. In our r²SCAN tests it raised four astatides' formation energies by 0.2 eV per At atom, lowered KAtF₄'s by as much, and narrowed the astatides' gaps by up to 0.9 eV.", "Without spin–orbit coupling, the gap in r²SCAN+rVV10 of a halide of Tl or Pb is typically about 10% too narrow.", "With spin–orbit coupling a gap in r²SCAN+rVV10 is usually too narrow, so it needn't be nearer the real one than the gap without."], "caution": "The crystal's structure or ground state is in some doubt; see the notes after the results.", "values": {"mean_charges_e": {"Pb": 1.15, "At": -0.41, "Br": -0.6}, "charges_of_unlike_sites_e": {"Pb1": 1.2, "Pb2": 1.2, "Pb3": 1.02, "Pb4": 1.19}, "mean_basin_volumes_Å3": {"Pb": 25.8, "At": 50.8, "Br": 39.5}}, "structure": {"cell": {"a": 4.443, "c": 25.43}, "sites": [["Pb", "1a", 0, 0, 0], ["Pb", "1a", 0, 0, 0.2441], ["Pb", "1b", "1/3", "2/3", 0.4864], ["Pb", "1b", "1/3", "2/3", 0.7569], ["At", "1c", "2/3", "1/3", 0.5674], ["Br", "1a", 0, 0, 0.4219], ["Br", "1a", 0, 0, 0.6917], ["Br", "1b", "1/3", "2/3", 0.179], ["Br", "1b", "1/3", "2/3", 0.935], ["Br", "1c", "2/3", "1/3", 0.0644], ["Br", "1c", "2/3", "1/3", 0.3082], ["Br", "1c", "2/3", "1/3", 0.821]], "relaxed_in": "r²SCAN+rVV10", "starting_structure": "a guess, made by putting other elements into another crystal's structure, with its cell estimated from like compounds, by learned potentials and a fit to DFT's volumes"}, "ground_state": {"method": "r²SCAN+rVV10", "program": "our DFT code", "energy_above_hull_meV_per_atom": 38, "magnetic_order": "none"}, "notes_on_the_results": {"notes": ["The remaining notes are on the crystal's structure and ground state.", "The crystal's relaxation moved far from the starting structure."]}, "run_times": {"this_property": ["Our DFT code, r²SCAN+rVV10 single point with Bader charges (12 atoms, 144 k-points): 93 s on 4 vCPUs (Intel Xeon)."]}}